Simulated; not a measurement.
{"formula": "Ba3YRhO6", "space_group": "R-3c", "property": "effective masses", "method": {"name": "r²SCAN without spin–orbit coupling or phonons, as the bare bands' conductivity masses, averaged over each edge's carriers at 300 K", "program": "The DFT code and BoltzTraP2 26.3.1"}, "notes": ["A carrier's mass is the harmonic mean over directions.", "The distance to the next band is the least at one k-point, among the states within 0.1 eV of the edge.", "Coordinates of k are in the reciprocal axes of the conventional cell.", "The remaining notes are on the crystal's structure and ground state.", "In our tests on compounds of Rh, Ir, Pd, Pt or Au with oxygen or a halogen, the gap in r²SCAN was typically 30 to 50% narrower than HSE06's, which may itself be too wide."], "caution": "Some of these results are doubtful; see the notes after them.", "structure": {"cell": {"a": 10.295, "c": 11.566}, "sites": [["Ba", "18e", 0.3677, 0, 0.25], ["Y", "6a", 0, 0, 0.25], ["Rh", "6b", 0, 0, 0], ["O", "36f", 0.0187, 0.1684, 0.3864]], "relaxed_in": "r²SCAN", "starting_structure": "a guess, made by putting other elements into another crystal's structure, and relaxing or resizing it with learned potentials"}, "values": {"electron_mass_mₑ": 2.9, "electron_masses_by_direction_mₑ": {"in the ab plane": 4.0, "along c": 1.9}, "electron_density_of_states_mass_mₑ": 8.1, "effective_density_of_conduction_states_at_300_K_per_cm3": 5.8e+20, "conduction_bottom_at": "near k = (0.4, 0, 0.14)", "distance_to_the_next_conduction_band_eV": 0.0, "hole_mass_mₑ": 7.1, "hole_masses_by_direction_mₑ": {"in the ab plane": 8.6, "along c": 5.3}, "hole_density_of_states_mass_mₑ": 9.1, "effective_density_of_valence_states_at_300_K_per_cm3": 6.9e+20, "valence_top_at": "Γ", "distance_to_the_next_valence_band_eV": 0.0}, "ground_state": {"method": "r²SCAN", "program": "dft", "energy_above_hull_meV_per_atom": 0, "magnetic_order": "none"}, "notes_on_the_results": {"on_the_method": {"known_error": "We have no test on bands as narrow as its holes', whose masses depend strongly on the functional, and whose real carriers often hop as small polarons."}}, "run_times": {"this_property": ["r²SCAN single point with band energies, 5 runs (22 atoms, 32 k-points): from 9 s (bands at 26 k-points) to 38 s (bands at 320 k-points) on 16 vCPUs (AMD EPYC), summing to 2.3 min.", "r²SCAN single point with band energies (22 atoms, 32 k-points, bands at 1 k-point): 13 s on 4 vCPUs (AMD EPYC).", "BoltzTraP2, band interpolation and Boltzmann transport (22 atoms, 11 bands, 418 irreducible k-points): 6 s on 4 vCPUs (AMD EPYC).", "Together these used 38 vCPU-minutes."]}}